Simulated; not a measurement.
{"formula": "La2CoCuGe4", "space_group": "Amm2", "property": "plasma frequency and Fermi velocity", "method": {"name": "r²SCAN", "program": "The DFT code and BoltzTraP2 26.3.1", "known_error": "In our tests on 28 metals, its plasma frequencies missed the measured ones by 13% in the median and were mostly too high, most of all in the magnets Fe and FeSn, at 1.7 and 2.6 times the measured."}, "notes": ["BoltzTraP2 interpolated the bands from 1363 irreducible k-points. The sums over the Fermi surface are at 300 K, without spin–orbit coupling, averaged over magnetic domains. The plasma frequency is Drude's, unscreened. All electrons are taken to have one mean free path λ, which isn't calculated. Correlations that make electrons heavier are left out.", "These are the figures of the magnetic order that is given, and can change much with that order."], "caution": "The crystal's structure or ground state is in some doubt; see the notes after the results.", "values": {"plasma_frequency_eV": 2.42, "rms_fermi_velocity_1e5_m_per_s": 3.22, "resistivity_times_mean_free_path_1e-16_ohm_m2": 29.6, "lowest_plasma_frequency_eV": 1.78, "highest_plasma_frequency_eV": 2.9, "resistivity_times_mean_free_path_along_best_axis_1e-16_ohm_m2": 22.8, "resistivity_times_mean_free_path_along_worst_axis_1e-16_ohm_m2": 46.5}, "structure": {"cell": {"a": 4.254, "b": 4.356, "c": 17.011}, "sites": [["La", "2a", 0, 0, 0], ["La", "2b", 0.5, 0, 0.217], ["Co", "2a", 0, 0, 0.7941], ["Cu", "2b", 0.5, 0, 0.433], ["Ge", "2a", 0, 0, 0.3576], ["Ge", "2a", 0, 0, 0.6564], ["Ge", "2b", 0.5, 0, 0.5725], ["Ge", "2b", 0.5, 0, 0.8582]], "relaxed_in": "r²SCAN", "starting_structure": "a guess, made by putting other elements into another crystal's structure, and relaxing or resizing it with learned potentials"}, "ground_state": {"method": "r²SCAN", "program": "dft", "energy_above_hull_meV_per_atom": 0, "magnetic_order": "antiferromagnetic"}, "notes_on_the_results": {"notes": ["The plasma frequency is 2.90 eV along a, 2.44 along b and 1.78 along c, with a root mean square of 2.42. On their own k-mesh, these sums have 0.42 states per eV and atom at the Fermi level.", "The resistivity times λ is 22.8 × 10⁻¹⁶ Ω m² along a, 27.8 along b and 46.5 along c, with a harmonic mean of 29.6.", "The remaining notes are on the crystal's structure and ground state.", "Only some starts reach its moments, and DFT often gives such a metal moments that the real one lacks, so this one's may not be real."]}, "run_times": {"this_property": ["r²SCAN single point with band energies, 9 runs (16 atoms, 288 k-points, spin-polarised): from 2.2 min (bands at 77 k-points) to 5.4 min (bands at 540 k-points) on 16 vCPUs (AMD EPYC), summing to 35 min.", "BoltzTraP2, band interpolation and Boltzmann transport, 4 runs (16 atoms, 12 bands): from 3 s (77 irreducible k-points) to 11 s (1,363 irreducible k-points) on 4 vCPUs (AMD EPYC), summing to 22 s.", "Together these used 9.5 vCPU-hours."]}}